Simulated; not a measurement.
{"material": "amorphous As₂₄Te₇₆", "family": "chalcogenide glasses", "design": {"Ge": 0, "As": 24, "Sb": 0, "Si": 0, "Ga": 0, "chalcogens": {"Te": 100}}, "nominal_atomic_percent": {"As": 24, "Te": 76.0}, "method": "One small cell of this glass, which a learned potential quenched from the melt. r²SCAN-D3 in the DFT code relaxed the atoms without spin, in a cell whose volume the potential had set, and HSE06 was run on the result. A gap lies between a cell's highest filled and lowest empty levels at Γ. The gap without tail states leaves about four orbitals per hundred atoms out of each band. The formation energy is from the elements' crystals, with no correction. The quench is many orders of magnitude faster than any real melt's, and the glass has no hydrogen or pores, so a deposited film may be denser or lighter. This composition may crystallise or unmix when it is really melted. In tests r²SCAN-D3 lowered the potential's resting cells by 20 to 75 meV/atom, so the potential's structures are approximate.", "check_against_measurements": "None of these values has been checked against measurements.", "atoms_in_the_cell": {"As": 20, "Te": 62}, "shows_crystalline_order": false, "formation_energy_ev_per_atom": 0.125, "r2scan_gap_ev": 0.303, "r2scan_gap_without_tail_states_ev": 0.77, "hse06_gap_ev": 0.435, "hse06_gap_without_tail_states_ev": 1.02, "relaxation": {"converged": true, "steps": 23, "energy_change_ev": -3.145, "largest_force_left_ev_per_angstrom": 0.034}, "structure_from_the_learned_potential": {"cubic_cell_side_angstrom": 14.05, "positions_angstrom": {"As": [[0.135, 3.325, 4.087], [0.177, 13.736, 12.523], [10.226, 7.208, 11.585], [13.027, 2.81, 10.766], [12.531, 10.397, 12.374], [12.368, 0.631, 9.781], [11.03, 3.47, 2.408], [12.993, 7.925, 0.744], [13.381, 4.287, 1.909], [10.742, 3.439, 11.473], [1.826, 7.945, 3.994], [3.5, 12.557, 13.506], [3.626, 9.549, 4.608], [4.48, 7.682, 8.247], [1.34, 13.136, 0.613], [12.05, 2.059, 4.226], [6.204, 6.137, 7.26], [13.95, 2.104, 12.971], [2.053, 10.941, 5.985], [0.251, 7.63, 11.705]], "Te": [[7.463, 9.419, 1.768], [11.746, 12.901, 12.83], [10.542, 9.222, 4.602], [8.061, 2.867, 3.516], [3.293, 14.004, 11.27], [5.242, 10.119, 7.557], [12.48, 0.124, 2.506], [10.832, 1.532, 0.623], [7.931, 6.627, 12.84], [6.312, 2.367, 9.325], [10.635, 10.839, 2.192], [0.248, 12.122, 9.111], [9.71, 1.115, 9.691], [7.994, 12.505, 3.729], [0.596, 5.269, 8.592], [4.864, 8.502, 1.22], [7.942, 2.495, 13.336], [12.004, 10.587, 9.766], [7.597, 9.473, 6.212], [1.641, 7.767, 0.752], [2.301, 5.052, 0.875], [9.046, 0.482, 5.433], [2.319, 10.248, 9.291], [4.947, 5.615, 0.029], [10.741, 7.136, 6.953], [1.875, 5.643, 11.071], [0.657, 12.544, 4.327], [13.35, 10.324, 1.836], [5.332, 13.065, 4.379], [3.111, 13.834, 7.703], [11.769, 11.298, 6.101], [13.263, 7.756, 9.266], [2.359, 0.674, 4.294], [4.619, 4.134, 8.038], [9.128, 4.871, 5.16], [5.82, 7.5, 10.566], [2.083, 9.583, 11.978], [5.126, 0.123, 0.759], [5.411, 6.214, 4.717], [13.252, 5.187, 5.713], [5.888, 10.054, 11.655], [2.066, 1.472, 1.583], [7.795, 13.751, 11.84], [13.221, 1.32, 7.382], [5.75, 0.29, 6.932], [0.332, 8.964, 5.912], [9.739, 12.64, 7.464], [2.724, 5.806, 5.269], [10.291, 4.995, 9.31], [8.604, 7.143, 3.044], [11.749, 5.515, 12.956], [1.702, 2.291, 8.061], [8.189, 4.854, 1.181], [2.475, 2.43, 12.268], [3.718, 10.878, 2.346], [9.774, 2.995, 7.342], [12.602, 6.542, 2.997], [10.208, 9.412, 13.128], [7.288, 12.488, 0.281], [8.961, 8.71, 8.525], [7.963, 11.289, 10.3], [5.736, 3.533, 11.969]]}}, "structure_relaxed_by_dft": {"cubic_cell_side_angstrom": 14.05, "positions_angstrom": {"As": [[13.835, 3.34, 3.919], [0.322, 13.621, 12.565], [10.328, 7.293, 11.285], [13.078, 2.709, 10.756], [12.413, 10.557, 12.312], [12.236, 0.606, 9.727], [10.296, 3.357, 2.588], [13.001, 7.979, 0.749], [13.395, 4.518, 1.741], [10.782, 3.443, 11.347], [2.005, 7.58, 3.974], [3.469, 12.464, 13.742], [3.712, 9.279, 4.703], [4.523, 8.076, 8.035], [1.357, 13.245, 0.8], [11.728, 2.101, 4.197], [6.197, 6.315, 7.332], [13.978, 1.953, 12.944], [2.079, 10.649, 6.027], [0.135, 7.862, 11.559]], "Te": [[7.242, 9.471, 1.813], [11.775, 13.059, 12.802], [10.477, 9.139, 4.305], [7.925, 2.803, 3.507], [3.469, 13.942, 11.535], [5.606, 10.491, 7.672], [12.398, 0.226, 2.467], [10.691, 1.587, 0.638], [7.919, 6.599, 12.095], [6.156, 2.405, 9.512], [10.836, 10.896, 1.798], [0.022, 12.122, 9.077], [9.599, 1.157, 9.621], [7.624, 12.38, 4.131], [1.472, 5.687, 8.677], [4.68, 8.492, 1.201], [7.84, 1.987, 13.597], [11.899, 10.399, 9.698], [7.749, 9.748, 6.136], [1.6, 7.524, 0.293], [1.953, 4.941, 1.263], [9.064, 0.356, 5.437], [2.205, 10.441, 9.129], [5.815, 5.217, 0.684], [10.705, 7.141, 6.573], [1.64, 5.744, 11.478], [0.756, 12.613, 4.516], [13.561, 10.325, 1.806], [5.094, 13.444, 4.352], [3.204, 13.891, 7.762], [11.937, 11.042, 5.857], [13.516, 7.674, 9.018], [2.192, 0.906, 4.383], [4.691, 4.65, 8.799], [9.071, 5.074, 5.13], [5.29, 7.627, 10.522], [1.944, 9.856, 11.839], [5.199, 13.92, 1.043], [5.405, 5.655, 4.938], [13.298, 5.064, 5.772], [5.734, 10.123, 11.659], [2.428, 1.513, 1.57], [8.087, 13.723, 11.897], [13.135, 1.489, 7.332], [5.646, 0.859, 7.033], [0.356, 8.738, 5.652], [10.211, 12.635, 7.335], [2.638, 5.394, 5.34], [10.946, 4.956, 9.108], [8.487, 7.088, 2.909], [11.623, 5.588, 12.875], [1.586, 2.22, 8.12], [8.724, 5.353, 0.431], [2.538, 2.355, 12.434], [3.282, 10.538, 2.45], [9.479, 3.178, 7.461], [12.753, 6.673, 3.017], [10.155, 9.453, 13.121], [7.254, 12.134, 0.247], [9.004, 8.505, 8.38], [8.134, 10.829, 10.475], [5.767, 3.548, 12.409]]}}, "run_times": ["a learned potential's quench at 0.5 K/ps in LAMMPS, 4 melts to a run, 4 runs (400 atoms): 7,395 to 7,590 s each on 4 vCPUs (AMD EPYC).", "a learned potential's quench of 6 small cells in LAMMPS (82 atoms): 270 s on 4 vCPUs (AMD EPYC).", "r²SCAN-D3 relaxation, 6 runs (77 to 83 atoms): 278 to 567 s each on 16 vCPUs (AMD EPYC, Intel Xeon).", "r²SCAN-D3 single point, 6 runs (77 to 83 atoms): 11 to 17 s each on 16 vCPUs (AMD EPYC).", "HSE06 single point, 6 runs (77 to 83 atoms): 38 to 57 s each on 16 vCPUs (AMD EPYC)."]}